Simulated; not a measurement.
{"material": "Pa-3 SrN₂O₆(100) on Fm-3m CdO(100)", "family": "junctions of semiconductors and insulators", "design": {"substrate": "CdO", "film": "SrN2O6", "fit": 1}, "method": "One abrupt interface between two stoichiometric slabs in vacuum, at 0 K, with the film strained to the substrate. Indices are on the axes of each space group's standard setting. Each crystal was relaxed beforehand in r²SCAN+rVV10 in VASP. The learned potential PET-MAD ranked its faces and endings, and with D3 chose the arrangement, and but for magnetic metals and some other magnets set the film's thinning and inner displacements and each slab's far face, which DFT holds as they are. r²SCAN+rVV10 in our DFT code (PAW, 480 eV, dipole correction) relaxed up to 6 Å on each side of the interface, and the same atoms of each slab alone, for up to three pairs of endings. The values are those of the pair with the highest work of separation less the cost of its two cuts, which is the potential's less what the bare slabs gain in DFT. Band edges are those of the unstrained bulk crystals in HSE06, plus any spin–orbit shift from r²SCAN in VASP, lined up by the atoms' potentials in each slab's middle, and followed to the interface along any field there.", "check_against_measurements": {"summary": "The valence offsets were compared with published measurements on 103 pairs, whatever face was measured, and the conduction offsets on 40, many of them derived from measured gaps. They were 0.91 and 0.93 eV off (root mean square). Half of the valence offsets were within 0.38 eV, but 19 missed by over 1 eV, and the worst by 3.9 eV. Sorted afterwards, those with a face that is said to be made neutral by a partly filled plane, or with a warning of a field, did no better than predicting no change, and those with a gap of over 6 eV were about 1.2 eV off. The work and the dipole are unchecked. About a fifth of the library was added after this comparison: most of its magnets, ordered alloys and semimetals, every crystal of over 24 atoms, and those with Pr, Nd or a noble gas.", "properties": {"valence offset": {"bar": "missed, with a mean error in a change of 0.92 eV, against a bar of 0.35 and 1.76 for predicting no change", "least_change_taken_as_resolved": "0.95 eV"}, "conduction offset": {"bar": "missed, with a mean error in a change of 0.70 eV, against a bar of 0.35 and 1.42 for predicting no change", "least_change_taken_as_resolved": "0.95 eV"}}}, "known_limit": "Our DFT code often warns that a k-mesh, which is shifted off Γ, lacks the crystal's symmetry. For 107 bulk crystals with that warning, the HSE06 gaps were within 0.1 eV of VASP's. Its effect on the slabs is untested.", "warnings": ["Only those faces of SrN₂O₆ that have small cells were tried, so it may have one of lower energy.", "Nothing tests how far the two crystals would react in time, or whether this interface could be grown. Other faces, endings or oxygen contents can give very different values."], "caution": "Some of these results are doubtful; see the notes after them.", "substrate": {"formula": "CdO", "space_group": "Fm-3m", "lattice_lengths_A": [4.706, 4.706, 4.706], "face": "(100)", "cells_in_the_ending": 1, "outer_planes_before_relaxing": "CdO, CdO at 2.4 Å", "on_the_relaxed_bare_face": "each element's outermost atom lies at a depth of 0.0 Å for O and 0.0 Å for Cd", "hse06_gap_eV": 0.88, "r2scan_rvv10_gap_without_spin_orbit_coupling_eV": 0.06, "spin_orbit_coupling_included": true, "bare_ionisation_energy_eV": 5.72, "bare_electron_affinity_eV": 4.84}, "film": {"formula": "SrN2O6", "space_group": "Pa-3", "lattice_lengths_A": [7.684, 7.684, 7.684], "face": "(100)", "cells_in_the_ending": 1, "outer_planes_before_relaxing": "O₄, N₂ at 0.5 Å, Sr₂O₂ at 1.7 Å, O₂ at 1.9 Å", "on_the_relaxed_bare_face": "each element's outermost atom lies at a depth of 0.0 Å for O, 0.6 Å for N and 2.0 Å for Sr", "note": "The lattice lengths are the unstrained crystal's, and the bare levels the strained film's.", "hse06_gap_eV": 5.78, "r2scan_rvv10_gap_without_spin_orbit_coupling_eV": 4.31, "spin_orbit_coupling_included": true, "bare_ionisation_energy_eV": 9.71, "bare_electron_affinity_eV": 3.93}, "fit": "1 cell of SrN₂O₆(100) on 5 of CdO(100), with [001] along [01-3], in 55.4 Å² and 190 atoms; the film is strained by −3.2% and −3.2% in the plane and +4.1% along its normal", "values": {"valence_offset_eV": -3.74, "conduction_offset_eV": 1.16, "work_of_separation_J_per_m2": 0.33, "shortest_distance_across_A": 2.42, "interface_dipole_eV": 0.25, "alignment": "straddling (type I), with the lower conduction edge in CdO and the higher valence edge in CdO"}, "standard_errors": {}, "definitions": {"valence_offset_eV": "The film's valence edge less the substrate's.", "conduction_offset_eV": "The film's conduction edge less the substrate's.", "work_of_separation_J_per_m2": "The energy to part the interface into two relaxed slabs, with the film still strained.", "shortest_distance_across_A": "The shortest distance between an atom of the substrate and one of the film.", "interface_dipole_eV": "How far joining raises the film's levels against the substrate's, from where a common vacuum level puts them."}, "search": ["the learned potential PET-MAD, with D3's dispersion, relaxed 32 placings, and has a work of separation of 0.34 J/m² for this one", "CdO ends, before relaxing and in one cell of its face, in CdO, CdO at 2.4 Å", "SrN₂O₆ ends, before relaxing and in one cell of its face, in O₄, N₂ at 0.5 Å, Sr₂O₂ at 1.7 Å, O₂ at 1.9 Å"], "other_endings": [], "bonding": "shortest distance across 2.42 Å (O–Cd, the film's atom first); contacts within 1.17 times their covalent radii and 0.7 Å of both atoms' shortest: O–Cd 1.8 per nm² at 2.42 Å", "structure": {"cell_A": [[3.327, 6.655, 0.0], [-6.655, 3.327, 0.0], [0.0, 0.0, 57.6]], "symbols": "Cd O Cd O Cd O Cd O Cd O Cd O Cd O Cd O Cd O Cd O Cd O Cd O Cd O Cd O Cd O Cd O Cd O Cd O Cd O Cd O Cd O Cd O Cd O Cd O Cd O Cd O Cd O Cd O Cd O Cd O Cd O Cd O Cd O Cd O Cd O Cd O Cd O Cd O Cd O Cd O Cd O Cd O Cd O Cd O Cd O Cd O Cd O Cd O Cd O Cd O O O O O N N O O Sr Sr O O N N O O O O O O O O N N O O Sr Sr O O N N O O O O O O O O N N O O Sr Sr O O N N O O O O O O O O N N O O Sr Sr O O N N O O O O O O O O N N O O Sr Sr O O N N O O O O", "substrate_atoms": 100, "positions_from_the_learned_potential_A": [[-1.66, 4.99, 7.09], [-3.33, 3.33, 7.08], [-3.33, 3.33, 9.41], [-1.67, 4.99, 9.42], [-1.66, 4.99, 11.75], [-3.33, 3.33, 11.75], [-3.33, 3.33, 14.1], [-1.66, 4.99, 14.1], [-1.66, 4.99, 16.45], [-3.33, 3.33, 16.45], [-3.33, 3.33, 18.81], [-1.66, 4.99, 18.81], [-1.66, 4.99, 21.16], [-3.33, 3.33, 21.16], [-3.33, 3.33, 23.51], [-1.66, 4.99, 23.51], [-1.67, 5.0, 25.88], [-3.33, 3.33, 25.83], [-3.32, 3.32, 28.18], [-1.66, 5.0, 28.23], [-1.66, 8.32, 7.09], [-3.33, 6.65, 7.08], [-3.33, 6.65, 9.41], [-1.67, 8.32, 9.42], [-1.66, 8.32, 11.75], [-3.33, 6.65, 11.75], [-3.33, 6.65, 14.1], [-1.66, 8.32, 14.1], [-1.66, 8.32, 16.45], [-3.33, 6.65, 16.45], [-3.33, 6.65, 18.81], [-1.66, 8.32, 18.81], [-1.66, 8.32, 21.16], [-3.33, 6.65, 21.16], [-3.33, 6.65, 23.51], [-1.66, 8.32, 23.51], [-1.67, 8.32, 25.88], [-3.32, 6.65, 25.85], [-3.34, 6.65, 28.23], [-1.66, 8.31, 28.22], [-4.99, 4.99, 7.09], [-3.33, 9.98, 7.08], [3.32, 6.65, 9.41], [-5.0, 4.99, 9.42], [-4.99, 4.99, 11.75], [0.0, 0.0, 11.75], [0.0, 0.0, 14.1], [-4.99, 4.99, 14.1], [-4.99, 4.99, 16.45], [0.0, 0.0, 16.45], [0.0, 0.0, 18.81], [-4.99, 4.99, 18.81], [-4.99, 4.99, 21.16], [0.0, 0.0, 21.16], [0.0, 0.0, 23.51], [-4.99, 4.99, 23.51], [-4.99, 4.99, 25.85], [-6.64, 3.33, 25.83], [3.32, 6.66, 28.19], [-4.99, 4.95, 28.15], [1.66, 4.99, 7.09], [-0.0, 3.33, 7.08], [-0.0, 3.33, 9.41], [1.66, 4.99, 9.42], [1.66, 4.99, 11.75], [-0.0, 3.33, 11.75], [-0.0, 3.33, 14.1], [1.66, 4.99, 14.1], [1.66, 4.99, 16.45], [-0.0, 3.33, 16.45], [-0.0, 3.33, 18.81], [1.66, 4.99, 18.81], [1.66, 4.99, 21.16], [-0.0, 3.33, 21.16], [-0.0, 3.33, 23.51], [1.66, 4.99, 23.51], [1.67, 5.0, 25.84], [-0.0, 3.34, 25.83], [0.02, 3.34, 28.17], [1.66, 5.03, 28.1], [-1.66, 1.66, 7.09], [-0.0, 6.65, 7.08], [-0.0, 6.65, 9.41], [-1.67, 1.66, 9.42], [-1.66, 1.66, 11.75], [-0.0, 6.65, 11.75], [-0.0, 6.65, 14.1], [-1.66, 1.66, 14.1], [-1.66, 1.66, 16.45], [-0.0, 6.65, 16.45], [-0.0, 6.65, 18.81], [-1.66, 1.66, 18.81], [-1.66, 1.66, 21.16], [-0.0, 6.65, 21.16], [-0.0, 6.65, 23.51], [-1.66, 1.66, 23.51], [-1.66, 1.66, 25.84], [-0.02, 6.66, 25.83], [0.02, 6.67, 28.19], [-1.67, 1.7, 28.12], [-2.78, 4.23, 50.52], [-1.33, 7.68, 50.49], [-4.93, 3.97, 50.25], [-0.27, 5.8, 50.23], [-1.09, 6.64, 49.86], [-3.76, 3.82, 49.88], [-1.74, 6.44, 48.77], [-3.55, 3.22, 48.77], [-2.63, 8.9, 48.51], [-1.04, 3.94, 48.5], [-0.71, 1.23, 48.5], [1.65, 4.19, 48.49], [-1.23, 1.07, 47.36], [-4.81, 7.01, 47.36], [-3.72, 7.19, 46.77], [-1.75, 2.05, 46.78], [0.94, 3.02, 46.8], [2.12, 6.61, 46.81], [-1.12, 8.27, 46.38], [-2.45, 4.78, 46.33], [-0.39, 5.46, 46.29], [-5.13, 3.66, 46.29], [-1.54, 5.43, 45.78], [-4.47, 2.71, 45.8], [-1.76, 6.05, 44.71], [-3.85, 2.87, 44.73], [-4.36, 5.54, 44.53], [0.63, 7.2, 44.53], [-0.3, 1.7, 44.35], [1.8, 4.89, 44.34], [-0.51, 2.33, 43.27], [2.46, 5.01, 43.27], [-1.66, 2.35, 42.77], [-3.63, 7.34, 42.76], [2.53, 6.13, 42.7], [0.42, 2.95, 42.71], [-2.9, 4.61, 42.36], [-0.81, 7.79, 42.36], [-4.99, 4.01, 42.29], [-0.3, 5.68, 42.31], [-0.88, 6.67, 41.8], [-3.83, 3.99, 41.79], [-1.53, 6.55, 40.73], [-3.62, 3.36, 40.71], [-2.69, 8.87, 40.53], [-1.03, 3.88, 40.53], [-0.52, 1.21, 40.34], [1.57, 4.39, 40.34], [-1.18, 1.08, 39.26], [1.78, 3.76, 39.27], [-3.73, 7.08, 38.77], [-1.75, 2.08, 38.76], [0.84, 3.14, 38.71], [2.07, 6.62, 38.7], [-1.25, 8.28, 38.37], [-2.48, 4.8, 38.35], [-0.39, 5.4, 38.28], [-5.07, 3.74, 38.3], [-1.54, 5.41, 37.79], [-4.5, 2.74, 37.81], [-1.76, 6.05, 36.71], [-3.85, 2.87, 36.73], [-4.36, 5.54, 36.53], [0.63, 7.2, 36.53], [-0.28, 1.69, 36.28], [1.86, 4.89, 36.26], [-0.51, 2.31, 35.23], [2.46, 5.04, 35.17], [-1.66, 2.28, 34.72], [-3.52, 7.42, 34.7], [2.38, 6.12, 34.55], [0.39, 2.98, 34.68], [-3.06, 4.73, 34.22], [-0.77, 7.78, 34.13], [-5.02, 3.84, 34.26], [-0.32, 5.68, 34.24], [-0.79, 6.65, 33.63], [-3.96, 4.07, 33.67], [-1.31, 6.47, 32.48], [-3.77, 3.61, 32.51], [-2.69, 8.76, 32.51], [-1.1, 3.79, 32.61], [-0.18, 1.3, 32.21], [1.5, 4.39, 32.31], [-1.05, 1.02, 31.34], [1.62, 3.86, 31.17], [-3.89, 7.04, 30.7], [-2.0, 1.79, 31.15], [0.59, 3.5, 30.58], [2.4, 6.6, 30.71]], "relaxed_positions_A": [[-1.66, 4.99, 7.09], [-3.33, 3.33, 7.08], [-3.33, 3.33, 9.41], [-1.67, 4.99, 9.42], [-1.66, 4.99, 11.75], [-3.33, 3.33, 11.75], [-3.33, 3.33, 14.1], [-1.66, 4.99, 14.1], [-1.66, 4.99, 16.45], [-3.33, 3.33, 16.45], [-3.33, 3.33, 18.81], [-1.66, 4.99, 18.81], [-1.66, 4.99, 21.16], [-3.33, 3.33, 21.16], [-3.33, 3.33, 23.51], [-1.66, 4.99, 23.51], [-1.66, 4.99, 25.88], [-3.32, 3.32, 25.85], [-3.32, 3.3, 28.18], [-1.65, 4.98, 28.31], [-1.66, 8.32, 7.09], [-3.33, 6.65, 7.08], [-3.33, 6.65, 9.41], [-1.67, 8.32, 9.42], [-1.66, 8.32, 11.75], [-3.33, 6.65, 11.75], [-3.33, 6.65, 14.1], [-1.66, 8.32, 14.1], [-1.66, 8.32, 16.45], [-3.33, 6.65, 16.45], [-3.33, 6.65, 18.81], [-1.66, 8.32, 18.81], [-1.66, 8.32, 21.16], [-3.33, 6.65, 21.16], [-3.33, 6.65, 23.51], [-1.66, 8.32, 23.51], [-1.66, 8.31, 25.88], [-3.3, 6.64, 25.87], [-3.33, 6.63, 28.2], [-1.66, 8.31, 28.29], [-4.99, 4.99, 7.09], [-3.33, 9.98, 7.08], [3.32, 6.65, 9.41], [-5.0, 4.99, 9.42], [-4.99, 4.99, 11.75], [0.0, 0.0, 11.75], [0.0, 0.0, 14.1], [-4.99, 4.99, 14.1], [-4.99, 4.99, 16.45], [0.0, 0.0, 16.45], [0.0, 0.0, 18.81], [-4.99, 4.99, 18.81], [-4.99, 4.99, 21.16], [0.0, 0.0, 21.16], [0.0, 0.0, 23.51], [-4.99, 4.99, 23.51], [-4.98, 4.98, 25.84], [-6.64, 3.31, 25.83], [3.32, 6.65, 28.13], [-4.97, 4.92, 28.15], [1.66, 4.99, 7.09], [-0.0, 3.33, 7.08], [-0.0, 3.33, 9.41], [1.66, 4.99, 9.42], [1.66, 4.99, 11.75], [0.0, 3.33, 11.75], [0.0, 3.33, 14.1], [1.66, 4.99, 14.1], [1.66, 4.99, 16.45], [0.0, 3.33, 16.45], [0.0, 3.33, 18.81], [1.66, 4.99, 18.81], [1.66, 4.99, 21.16], [0.0, 3.33, 21.16], [0.0, 3.33, 23.51], [1.66, 4.99, 23.51], [1.67, 4.99, 25.83], [0.0, 3.33, 25.83], [0.02, 3.32, 28.11], [1.68, 5.01, 28.12], [-1.66, 1.66, 7.09], [-0.0, 6.65, 7.08], [-0.0, 6.65, 9.41], [-1.67, 1.66, 9.42], [-1.66, 1.66, 11.75], [0.0, 6.65, 11.75], [0.0, 6.65, 14.1], [-1.66, 1.66, 14.1], [-1.66, 1.66, 16.45], [0.0, 6.65, 16.45], [0.0, 6.65, 18.81], [-1.66, 1.66, 18.81], [-1.66, 1.66, 21.16], [0.0, 6.65, 21.16], [0.0, 6.65, 23.51], [-1.66, 1.66, 23.51], [-1.67, 1.65, 25.83], [-0.02, 6.65, 25.87], [0.02, 6.65, 28.22], [-1.65, 1.69, 28.13], [-2.98, 4.39, 50.09], [-1.52, 7.84, 50.06], [-5.13, 4.13, 49.83], [-0.46, 5.96, 49.8], [-1.29, 6.8, 49.44], [-3.96, 3.98, 49.46], [-1.94, 6.6, 48.34], [-3.74, 3.38, 48.35], [-2.83, 9.06, 48.08], [-1.24, 4.1, 48.07], [-0.91, 1.39, 48.07], [1.46, 4.35, 48.07], [-1.43, 1.23, 46.93], [-5.0, 7.17, 46.93], [-3.92, 7.35, 46.34], [-1.95, 2.21, 46.35], [0.75, 3.18, 46.38], [1.92, 6.77, 46.38], [-1.32, 8.43, 45.95], [-2.64, 4.94, 45.9], [-0.59, 5.62, 45.86], [-5.33, 3.82, 45.86], [-1.73, 5.59, 45.35], [-4.67, 2.87, 45.38], [-1.95, 6.21, 44.28], [-4.04, 3.03, 44.3], [-4.55, 5.7, 44.1], [0.44, 7.36, 44.1], [-0.5, 1.86, 43.92], [1.6, 5.05, 43.91], [-0.71, 2.49, 42.84], [2.26, 5.17, 42.84], [-1.86, 2.51, 42.35], [-3.82, 7.5, 42.33], [2.33, 6.29, 42.27], [0.23, 3.11, 42.28], [-3.1, 4.77, 41.93], [-1.0, 7.95, 41.94], [-5.18, 4.17, 41.86], [-0.5, 5.84, 41.88], [-1.07, 6.83, 41.37], [-4.03, 4.16, 41.37], [-1.73, 6.71, 40.3], [-3.82, 3.52, 40.28], [-2.89, 9.03, 40.1], [-1.22, 4.04, 40.1], [-0.72, 1.37, 39.91], [1.37, 4.55, 39.91], [-1.38, 1.24, 38.83], [1.58, 3.92, 38.84], [-3.92, 7.24, 38.34], [-1.95, 2.24, 38.33], [0.65, 3.3, 38.28], [1.87, 6.78, 38.27], [-1.45, 8.44, 37.94], [-2.67, 4.96, 37.92], [-0.59, 5.56, 37.86], [-5.27, 3.9, 37.88], [-1.74, 5.57, 37.36], [-4.7, 2.9, 37.38], [-1.95, 6.21, 36.29], [-4.04, 3.03, 36.3], [-4.55, 5.7, 36.1], [0.44, 7.36, 36.1], [-0.48, 1.87, 35.91], [1.67, 5.05, 35.9], [-0.72, 2.52, 34.87], [2.3, 5.21, 34.83], [-1.87, 2.5, 34.38], [-3.66, 7.61, 34.37], [2.22, 6.3, 34.23], [0.18, 3.18, 34.32], [-3.25, 4.94, 33.86], [-0.96, 8.0, 33.78], [-5.23, 4.08, 33.9], [-0.49, 5.9, 33.9], [-0.97, 6.86, 33.27], [-4.17, 4.31, 33.29], [-1.5, 6.68, 32.14], [-4.02, 3.9, 32.11], [-2.89, 8.98, 32.09], [-1.3, 4.01, 32.18], [-0.58, 1.41, 31.94], [1.32, 4.51, 32.11], [-1.55, 1.13, 31.17], [1.53, 3.84, 31.06], [-3.96, 7.02, 30.66], [-2.46, 1.97, 31.03], [0.55, 3.36, 30.47], [1.76, 6.68, 30.6]], "largest_force_eV_per_A": 0.204}, "notes_on_the_results": {"warnings": ["r²SCAN all but closes CdO's gap, so its edges are less sure."]}, "run_times": ["structure search with the learned potential PET-MAD and D3 (190 atoms): 1,157 s on 16 vCPUs (AMD EPYC).", "r²SCAN+rVV10 potentials and edges of a bulk crystal in our DFT code, 2 runs (2 to 36 atoms): 6 s each on 16 vCPUs (AMD EPYC).", "HSE06 band edges of a bulk crystal in our DFT code (2 atoms): 5 s on 16 vCPUs (AMD EPYC).", "HSE06 band edges of a bulk crystal in our DFT code (36 atoms): 16 s on 60 vCPUs (AMD EPYC).", "r²SCAN+rVV10 relaxation of a slab in our DFT code, 4 runs (90 to 190 atoms): 56 to 1,044 s each on 16 vCPUs (AMD EPYC, Intel Xeon).", "r²SCAN+rVV10 single point of a slab in our DFT code, 3 runs (90 to 190 atoms): 43 to 397 s each on 16 vCPUs (AMD EPYC, Intel Xeon)."]}